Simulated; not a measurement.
{"formula": "SrAu2F12", "space_group": "P-4m2", "property": "lattice thermal conductivity", "of": {"temperature_K": 300}, "method": {"name": "harmonic phonons by finite displacements in r²SCAN+rVV10", "program": "Our DFT code for the forces and phonopy 4.13 for the interpolation, with our own scripts for the force constants and sums", "known_error": "In our tests of r²SCAN, 11 of 136 crystals with a measured structure had an imaginary mode, and in 7 crystals whose lowest mode was at 20i to 73i cm⁻¹, VASP's lay within 9 cm⁻¹ of it."}, "notes": ["The values leave out spin–orbit coupling.", "The remaining notes are on the crystal's structure and ground state.", "In our tests on compounds of Rh, Ir, Pd, Pt or Au with oxygen or a halogen, the gap in r²SCAN+rVV10 was typically 30 to 50% narrower than HSE06's, which may itself be too wide.", "With spin–orbit coupling a gap in r²SCAN+rVV10 is usually too narrow, so it needn't be nearer the real one than the gap without."], "caution": "Some of these results are doubtful; see the notes after them.", "values": {"conductivity_W_per_m_K": null}, "structure": {"cell": {"a": 6.08, "c": 6.505}, "sites": [["Sr", "1a", 0, 0, 0], ["Au", "2g", 0, 0.5, 0.2587], ["F", "2g", 0, 0.5, 0.549], ["F", "2g", 0, 0.5, 0.9637], ["F", "8l", 0.2087, 0.2647, 0.2491]], "relaxed_in": "r²SCAN+rVV10", "starting_structure": "a guess, made by putting other elements into another crystal's structure, and relaxing or resizing it with learned potentials"}, "ground_state": {"method": "r²SCAN+rVV10", "program": "our DFT code", "energy_above_hull_meV_per_atom": 0, "magnetic_order": "none"}, "notes_on_the_results": {"notes": ["No conductivity was calculated, since the Boltzmann equation needs every phonon to be real.", "There are imaginary modes at 6 of the 6 wavevectors that were calculated. The lowest calculated mode is 56i cm⁻¹ at Γ. It has 81% of its kinetic energy on F and 17% on Sr. F moves furthest. So the crystal would distort at 0 K, unless zero-point motion prevents it. Heat can make such a structure stable, which harmonic phonons can't show."]}, "run_times": {"this_property": ["Our DFT code, r²SCAN+rVV10 single point (15 atoms, 128 k-points): 16 s on 4 vCPUs (AMD EPYC).", "Our DFT code, r²SCAN+rVV10 single point, 61 runs: from 12 s (15 atoms, 128 k-points) to 56 s (30 atoms, 64 k-points) on 16 vCPUs (AMD EPYC), summing to 33 min.", "Our DFT code, r²SCAN DFPT permittivity and Born charges with their ground state (15 atoms, 64 k-points, further k-points of its own for the field's response): 25 s on 16 vCPUs (AMD EPYC).", "phonopy, phonon spectrum and thermal properties from given force constants (15 atoms): 4 s on 4 vCPUs (Intel Xeon).", "phonopy, phonon density of states from given force constants (15 atoms): 1 s on 4 vCPUs (Intel Xeon).", "Together these used 8.9 vCPU-hours."]}}